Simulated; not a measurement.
{"film": "amorphous In–Zn oxide (In:Zn = 2:1)", "defect": "one added O", "series": "Added O atoms in amorphous In–Zn oxide (In:Zn = 2:1), from site to site", "method": "Plane-wave PAW DFT in our DFT code, at the one k-point (¼, ¼, ¼) and at the film's own fixed lattice. r²SCAN found the structures, with the middle of a smooth cutoff at 330 eV in the searches and then at 540 eV. HSE06, DD-PBE0 and HISS are single points at those structures, at 510 eV. DD-PBE0 has 1/ε∞ = 0.246 of exact exchange, by the film's calculated ε∞, and HISS is a double range-separated hybrid. An even number of electrons was relaxed without spin, and then tested for a lower magnetic state in r²SCAN, but in the hybrids only at a peroxide's saddles with a narrow gap. \"HSE06, relaxed\" is no single point, but has each structure converged again in HSE06. At each charge DFT relaxed starting structures about the site. Where a first round of those gave a form of the wanted sort, with an even number of electrons, a learned potential proposed more. The lowest form of that sort was taken, which needn't be the lowest in the cell. Where hops were searched, it then settled, step by step, into any lower minimum that it reaches with its charge kept, either over less than 0.2 eV or, if that minimum is no hop away, by a way no higher than its lowest hop. The film wasn't annealed about it. At −2 the added O is an oxide ion like the rest, and is taken to be the one that is left over when all O are matched to the perfect film's sites by the least movement. At 0 two O are bonded, as a peroxide. The first starts lay within about 3.5 Å of the chosen O, and were followed wherever they relaxed to. The charge −1, which has one hole within 4.2 Å of the added O, was searched from their forms. A single hole counts as trapped if two atoms have at least 0.45 of its spin in r²SCAN, by Hirshfeld's moments. r²SCAN tends to spread a hole, and to distort the film too little about it. It may find none where a hybrid would, and the hybrids' single points may bind one too weakly. That, or a missed form, would make the correlation energy U too low. So a hole was also relaxed in HSE06 directly, with the metals pushed back from one O near the defect, and the spin set there. It began from r²SCAN's lowest minimum, or from the form with no hole, and r²SCAN's starts may include its result. In \"HSE06, relaxed\", levels and comparisons between sites take the lower of the two forms, unless that hole went over 4.2 Å away. Where it's over 0.1 eV the lower, those comparisons leave out the other methods' values that involve this charge, as a film's means always do. They leave out those values in every method where HSE06's hole didn't stay at the defect, and r²SCAN's lies over 0.2 eV above one that spread or went elsewhere. A hop moves the defect by over 1.5 Å, or changes which anions are bonded to each other. It keeps its charge all the way, and in r²SCAN has a barrier back of at least 0.15 eV. Ways on which the charge leaves for a band weren't aimed at, and don't count. An oxide ion often moves by pushing on the next, so any O within 3 Å of it may make that move. But where the spare's own place moves no more than 1.5 Å, it's called a rearrangement, and isn't ranked among the ion's hops. A peroxide's paths were searched without spin, so a lower one on which its two holes part would be missed. A hop's barrier is r²SCAN's highest saddle over the start, with no zero-point energy or correction for images. Where it has several, those within 0.1 eV of that one were tested too, and some lower ones, as where its prefactor is large. So was every saddle at which a peroxide's bond is over 1.6 Å long, or shared with a third O, as the hybrids raise those. Its rate adds the waiting time over any of them that lengthens the wait by a quarter or more in some method. An untested one may still be the slowest. A rate is along that one way, and counts no time in any minimum but the start. A hop's end may fall further. A single hop may be undone, so these aren't the activation energies of diffusion. Climbing-image nudged elastic bands (NEBs) ran towards the likeliest neighbouring minima. A saddle was sought at each hump, and any that converged was relaxed down both sides, until saddles, or NEBs with no hump, joined the two ends, or a few rounds had run. The lowest hops found are given, with each sort of end in turn. Rates are from harmonic transition-state theory with quantum modes and no thermal expansion, times Skodje and Truhlar's tunnelling factor for a parabolic barrier. A prefactor is one saddle's rate divided by exp(−barrier/kT), so it includes the zero-point energy, which the barrier leaves out. Every method's rate has r²SCAN's prefactor, in which any other mode within 15 cm⁻¹ of zero counts as 15. The modes are the whole cell's, at the lower cutoff. Structures and charges are r²SCAN's. A way that was still unjoined after a few rounds of NEBs was dropped, unless those put it under every joined hop, in which case more were run. In, Ga and Zn count as bonded to O, F or N within 2.65, 2.35 and 2.5 Å, and to Cl within 0.35 more. Two anions are bonded within 2.1 Å, or 2.3 with Cl. A metal's count of O leaves out an added O₂. Its bond to O is broken or made if it passes that length by 0.15 Å on both sides.", "film's_making": "The film is modelled by 8 cubic, periodic and stoichiometric cells of 168 atoms, with no surface and no hydrogen of their own. A learned potential cooled each from a melt, at 30 K/ps from 1,900 to 700 K, at no pressure. Most compositions were cooled more slowly, but those like this one then tend to crystallise. r²SCAN relaxed the cells to zero pressure, though a cube keeps a shear stress of about 1 GPa, and aged them: it put a vacancy (neutral, and +2) or a proton at each O, or a hydride beside each metal atom, relaxed, undid that and relaxed again, and kept any form that was over 0.04 eV lower with no O–O or metal–metal bond. A wider search can still find lower ones. A sputtered or ALD film isn't made so, and its structure may differ.", "known_errors": "At 14 sites of seven such defects in two compositions, r²SCAN's search was repeated with about twice the starts and paths. Two, of F and Cl in an O's place, found lower starts and hadn't ended. Of the others' 14 lowest barriers, eight stayed within 0.05 eV, and six fell, by 3 to 23%, so a lower hop is often missed. Converged again in cells four times as large, in r²SCAN at the lower cutoff, 13 barriers moved by 0.06 eV (root mean square; 4% of their mean), and one of them by about 20%. Another, which moves 26 atoms, didn't converge there. At the same structures, 94 r²SCAN barriers, none of them O₂'s, differed in VASP by 0.05 eV (root mean square; 4% of their mean), and the oxide ion's by 9%. Against the RPA at the same structures, 131 barriers of F, Cl, N₂ and the oxide ion differed by 8% in r²SCAN, 4% in HSE06, 5% in DD-PBE0 and 14% in HISS (root mean squares, over their mean of 1.3 eV). But 31 of a peroxide were on average 5% under the RPA's in r²SCAN, and 28% over it in HSE06, 33% in DD-PBE0 and 55% in HISS. These defects' prefactors weren't tested, and nor was the harmonic approximation.", "lab_check": "We know of no measured barrier or rate that is surely this defect's, so these values are unchecked.", "cell": {"atoms": "In48 Zn24 O96", "side_Å": 13.01, "film's_density_g/cm³": 6.48}, "site": "cell 6, site 77, an O that was chosen at random, apart from its cell's others", "charges": [{"charge": "−2", "start": {"it_is": "an oxide ion", "its_anions": [{"atom": "O", "its_metals_(and_how_many_O_each_has)": "Zn at 1.97 Å (4 O), In at 2.14 Å (6 O), In at 2.25 Å (6 O), In at 2.26 Å (6 O)", "Bader_charge_e": -1.31}]}, "other_charges'_lowest_forms,_with_electrons_at_the_conduction_edge": {"0": {"away_Å": 1.3, "over_this_start,_with_that_move_but_no_barrier_eV": {"r²SCAN": 0.72, "HSE06": 0.97, "DD-PBE0": 1.55, "HISS": 1.85, "HSE06, relaxed": 1.03}}, "−1": {"away_Å": 0.1, "over_this_start,_with_that_move_but_no_barrier_eV": {"r²SCAN": 0.63, "HSE06": 1.02, "DD-PBE0": 1.3, "HISS": 1.58, "HSE06, relaxed": 1.01}}}, "search": "22 relaxations at neighbouring places, 28 NEBs and 21 saddles, some of which may be the same", "hops": [{"hop": "the spare oxide ion moves on", "found_by": "the search from cell 6, site 158, which reached this same start", "the_spare's_place_moves,_whichever_O_takes_it,_by_Å": 4.3, "saddles_on_the_way": 4, "film's_change": {"furthest_move": "O by 1.66 Å", "move_over_0.5_Å": "4 O, 1 In and 1 Zn", "bonds_broken": "6 In–O and 1 Zn–O", "bonds_made": "3 In–O and 2 Zn–O"}, "saddle": {"its_unstable_mode_moves_most": "In", "moving_O's_metals": "In at 2.12 Å (5 O), In at 2.19 Å (6 O), In at 2.47 Å (6 O), In at 2.48 Å (6 O)", "atoms_within_3.5_Å_of_the_moving_O_xyz": "O 0.00 0.00 0.00; In 1.00 -1.17 -1.46; In -2.18 -0.02 0.23; In 0.25 2.38 -0.62; In 0.66 -1.71 1.68; O 0.21 -2.69 -0.13; O 1.71 2.12 0.84; Zn 2.77 0.74 0.07; O -1.88 2.24 -0.29; O -2.14 0.98 2.06; O 2.56 -0.81 1.68; O -2.63 -0.44 -1.74; O 0.12 -0.43 -3.25; O 3.00 -0.55 -1.31; O 2.02 2.03 -1.85; O -2.56 -1.85 1.37; Zn -1.66 0.59 -2.96", "imaginary_wavenumber_cm⁻¹": 64}, "end": {"it_is": "an oxide ion", "its_anions": [{"atom": "O", "its_metals_(and_how_many_O_each_has)": "Zn at 1.94 Å (4 O), In at 2.12 Å (5 O), In at 2.17 Å (6 O), In at 2.39 Å (6 O)", "Bader_charge_e": -1.26}]}, "end_over_the_start_eV": {"r²SCAN": 0.57, "HSE06": 0.46, "DD-PBE0": 0.46, "HISS": 0.34, "HSE06, relaxed": 0.44}, "barrier_eV": {"r²SCAN": 0.73, "HSE06": 0.63, "DD-PBE0": 0.63, "HISS": 0.51, "HSE06, relaxed": 0.6}, "barrier's_range_across_methods": {"eV": 0.22, "percent_of_their_mean": 36}, "repeats": [{"method": "Exact exchange with RPA correlation in our DFT code, on r²SCAN's orbitals, with a screening cutoff of 200 eV and at the same k-point and structures. The program warns of so coarse a mesh, but in one InGaZnO₄ cell a 2×2×2 one moved a level and two barriers of vacancies or H by under 0.01 eV (about 1% of a barrier).", "barrier_eV": 0.7}], "zero-point_change_eV": 0.02, "other_saddles_that_slow_it": [{"over_r²SCAN's_highest_eV": {"r²SCAN": -0.11, "HSE06": -0.1, "DD-PBE0": -0.09, "HISS": -0.06}, "imaginary_wavenumber_cm⁻¹": 77, "zero-point_change_eV": 0.0, "prefactor_THz": {"100 °C": 18.0, "250 °C": 20.0, "400 °C": 20.0}}, {"over_r²SCAN's_highest_eV": {"r²SCAN": -0.14, "HSE06": -0.16, "DD-PBE0": -0.16, "HISS": -0.18}, "imaginary_wavenumber_cm⁻¹": 61, "zero-point_change_eV": 0.03, "prefactor_THz": {"100 °C": 3.3, "250 °C": 4.0, "400 °C": 4.3}}], "rates": {"100 °C": {"prefactor_THz": 13.0, "log10_of_the_rate_per_second": {"r²SCAN": 3.3, "HSE06": 4.6, "DD-PBE0": 4.6, "HISS": 6.2, "HSE06, relaxed": 4.9}, "range_in_decades": 2.9}, "250 °C": {"prefactor_THz": 15.0, "log10_of_the_rate_per_second": {"r²SCAN": 6.1, "HSE06": 7.0, "DD-PBE0": 7.0, "HISS": 8.2, "HSE06, relaxed": 7.3}, "range_in_decades": 2.1}, "400 °C": {"prefactor_THz": 17.0, "log10_of_the_rate_per_second": {"r²SCAN": 7.6, "HSE06": 8.4, "DD-PBE0": 8.3, "HISS": 9.3, "HSE06, relaxed": 8.6}, "range_in_decades": 1.7}}, "notes": ["Its rates count the other saddles given too, while the barrier and the prefactor beside them are those of r²SCAN's highest alone. A height over it is from single points at both saddles, as the search left them, with spin tested only at a narrow gap. Relaxed HSE06 takes HSE06's."]}, {"hop": "the spare oxide ion moves on", "found_by": "the search from cell 6, site 158, which reached this same start", "the_spare's_place_moves,_whichever_O_takes_it,_by_Å": 4.57, "saddles_on_the_way": 3, "film's_change": {"furthest_move": "O by 1.77 Å", "move_over_0.5_Å": "9 O, 3 Zn and 2 In", "bonds_broken": "7 In–O and 3 Zn–O", "bonds_made": "8 In–O and 5 Zn–O"}, "saddle": {"its_unstable_mode_moves_most": "O", "moving_O's_metals": "Zn at 1.83 Å (4 O), Zn at 1.88 Å (4 O), Zn at 1.95 Å (5 O)", "atoms_within_3.5_Å_of_the_moving_O_xyz": "O 0.00 0.00 0.00; Zn 1.14 0.47 1.35; Zn 0.07 1.15 -1.49; Zn -1.46 -1.28 0.21; O -1.14 -1.91 -1.70; Zn -1.58 1.20 2.07; O -2.72 0.14 0.99; O 2.79 -0.60 1.58; O 1.43 0.40 -2.91; O 2.33 2.18 0.83; O 0.83 -0.17 3.19; O -0.70 2.76 1.67; In 0.89 -1.79 -2.66; O -1.24 1.04 -2.93; O -0.96 -2.77 1.63; O 0.14 3.06 -1.52; O 2.27 -2.34 -1.19", "imaginary_wavenumber_cm⁻¹": 68}, "end": {"it_is": "an oxide ion", "its_anions": [{"atom": "O", "its_metals_(and_how_many_O_each_has)": "Zn at 1.93 Å (4 O), In at 2.03 Å (5 O), Zn at 2.18 Å (5 O), In at 2.31 Å (6 O)", "Bader_charge_e": -1.26}]}, "end_over_the_start_eV": {"r²SCAN": 0.58, "HSE06": 0.51, "DD-PBE0": 0.51, "HISS": 0.49, "HSE06, relaxed": 0.46}, "barrier_eV": {"r²SCAN": 0.79, "HSE06": 0.69, "DD-PBE0": 0.7, "HISS": 0.64, "HSE06, relaxed": 0.66}, "barrier's_range_across_methods": {"eV": 0.16, "percent_of_their_mean": 22}, "zero-point_change_eV": 0.03, "other_saddles_that_slow_it": [{"over_r²SCAN's_highest_eV": {"r²SCAN": -0.03, "HSE06": -0.01, "DD-PBE0": -0.01, "HISS": 0.03}, "imaginary_wavenumber_cm⁻¹": 56, "zero-point_change_eV": 0.02, "prefactor_THz": {"100 °C": 1.3, "250 °C": 1.5, "400 °C": 1.5}}], "rates": {"100 °C": {"prefactor_THz": 3.5, "log10_of_the_rate_per_second": {"r²SCAN": 1.5, "HSE06": 2.8, "DD-PBE0": 2.7, "HISS": 3.0, "HSE06, relaxed": 3.1}, "range_in_decades": 1.6}, "250 °C": {"prefactor_THz": 4.3, "log10_of_the_rate_per_second": {"r²SCAN": 4.6, "HSE06": 5.5, "DD-PBE0": 5.4, "HISS": 5.7, "HSE06, relaxed": 5.7}, "range_in_decades": 1.1}, "400 °C": {"prefactor_THz": 4.7, "log10_of_the_rate_per_second": {"r²SCAN": 6.3, "HSE06": 7.0, "DD-PBE0": 6.9, "HISS": 7.1, "HSE06, relaxed": 7.2}, "range_in_decades": 0.9}}, "notes": ["Its rates count the other saddle given too, while the barrier and the prefactor beside them are those of r²SCAN's highest alone. A height over it is from single points at both saddles, as the search left them, with spin tested only at a narrow gap. Relaxed HSE06 takes HSE06's.", "Much of the cell rearranges on the way, so its barrier and prefactor may depend strongly on the cell's size."]}, {"hop": "the spare oxide ion moves on", "the_spare's_place_moves,_whichever_O_takes_it,_by_Å": 5.07, "saddles_on_the_way": 7, "film's_change": {"furthest_move": "O by 3.27 Å", "move_over_0.5_Å": "8 O, 1 In and 2 Zn", "bonds_broken": "8 In–O and 4 Zn–O", "bonds_made": "7 In–O and 5 Zn–O"}, "saddle": {"its_unstable_mode_moves_most": "O", "moving_O's_metals": "Zn at 1.94 Å (4 O), Zn at 1.96 Å (4 O), In at 2.12 Å (5 O)", "atoms_within_3.5_Å_of_the_moving_O_xyz": "O 0.00 0.00 0.00; Zn 1.58 0.77 -0.82; Zn -0.12 -1.88 0.55; In -2.01 0.63 0.22; O 0.60 -2.37 -1.18; O -1.70 0.00 2.16; In -0.59 -1.28 -2.53; O -2.21 -0.14 -1.87; O 2.88 -0.54 -0.17; Zn 2.53 0.11 1.64; Zn -0.14 0.86 2.91; O 1.19 2.54 -1.24; O -2.06 2.45 -0.89; O -2.13 -2.60 0.65; O 0.55 2.52 2.27", "imaginary_wavenumber_cm⁻¹": 82}, "end": {"it_is": "an oxide ion", "its_anions": [{"atom": "O", "its_metals_(and_how_many_O_each_has)": "Zn at 1.99 Å (4 O), In at 2.04 Å (5 O), In at 2.17 Å (6 O), In at 2.39 Å (7 O)", "Bader_charge_e": -1.28}]}, "end_over_the_start_eV": {"r²SCAN": 0.63, "HSE06": 0.62, "DD-PBE0": 0.62, "HISS": 0.61, "HSE06, relaxed": 0.62}, "barrier_eV": {"r²SCAN": 0.96, "HSE06": 1.05, "DD-PBE0": 1.05, "HISS": 1.17, "HSE06, relaxed": 1.06}, "barrier's_range_across_methods": {"eV": 0.21, "percent_of_their_mean": 20}, "zero-point_change_eV": -0.05, "other_saddles_that_slow_it": [{"over_r²SCAN's_highest_eV": {"r²SCAN": -0.08, "HSE06": -0.05, "DD-PBE0": -0.05, "HISS": 0.0}, "imaginary_wavenumber_cm⁻¹": 71, "zero-point_change_eV": -0.05, "prefactor_THz": {"100 °C": 25.0, "250 °C": 21.0, "400 °C": 19.0}}], "rates": {"100 °C": {"prefactor_THz": 32.0, "log10_of_the_rate_per_second": {"r²SCAN": 0.5, "HSE06": -0.8, "DD-PBE0": -0.7, "HISS": -2.7, "HSE06, relaxed": -0.9}, "range_in_decades": 3.2}, "250 °C": {"prefactor_THz": 28.0, "log10_of_the_rate_per_second": {"r²SCAN": 4.1, "HSE06": 3.2, "DD-PBE0": 3.2, "HISS": 1.8, "HSE06, relaxed": 3.1}, "range_in_decades": 2.3}, "400 °C": {"prefactor_THz": 27.0, "log10_of_the_rate_per_second": {"r²SCAN": 6.1, "HSE06": 5.3, "DD-PBE0": 5.4, "HISS": 4.3, "HSE06, relaxed": 5.3}, "range_in_decades": 1.8}}, "notes": ["Its rates count the other saddle given too, while the barrier and the prefactor beside them are those of r²SCAN's highest alone. A height over it is from single points at both saddles, as the search left them, with spin tested only at a narrow gap. Relaxed HSE06 takes HSE06's."]}, {"hop": "the spare oxide ion moves on", "the_spare's_place_moves,_whichever_O_takes_it,_by_Å": 4.14, "saddles_on_the_way": 2, "film's_change": {"furthest_move": "O by 1.85 Å", "move_over_0.5_Å": "12 O, 7 Zn and 3 In", "bonds_broken": "7 In–O and 5 Zn–O", "bonds_made": "6 In–O and 7 Zn–O"}, "saddle": {"its_unstable_mode_moves_most": "Zn", "moving_O's_metals": "Zn at 1.94 Å (4 O), Zn at 2.10 Å (5 O), In at 2.19 Å (6 O)", "atoms_within_3.5_Å_of_the_moving_O_xyz": "O 0.00 0.00 0.00; Zn 1.41 -0.93 -0.95; Zn -1.18 1.71 -0.35; In -1.31 -1.75 0.16; Zn 0.95 1.88 1.36; O -2.71 0.01 -0.36; O 2.36 1.57 0.07; O -1.75 -1.05 2.19; In 1.50 -1.73 2.09; O 0.56 -2.40 -1.96; O 2.76 -1.56 0.30; O 0.18 -3.02 1.04; O 0.02 3.21 0.26; Zn -2.75 0.56 1.66; In -2.19 0.10 -2.63; O 0.16 1.41 3.12; O -2.34 2.32 1.17", "imaginary_wavenumber_cm⁻¹": 63}, "end": {"it_is": "an oxide ion", "its_anions": [{"atom": "O", "its_metals_(and_how_many_O_each_has)": "Zn at 1.99 Å (4 O), Zn at 2.05 Å (4 O), In at 2.16 Å (6 O), In at 2.22 Å (6 O)", "Bader_charge_e": -1.28}]}, "end_over_the_start_eV": {"r²SCAN": 0.34, "HSE06": 0.3, "DD-PBE0": 0.31, "HISS": 0.27, "HSE06, relaxed": 0.26}, "barrier_eV": {"r²SCAN": 0.98, "HSE06": 1.0, "DD-PBE0": 1.01, "HISS": 1.12, "HSE06, relaxed": 0.96}, "barrier's_range_across_methods": {"eV": 0.16, "percent_of_their_mean": 16}, "zero-point_change_eV": -0.03, "rates": {"100 °C": {"prefactor_THz": 95.0, "log10_of_the_rate_per_second": {"r²SCAN": 0.8, "HSE06": 0.4, "DD-PBE0": 0.3, "HISS": -1.1, "HSE06, relaxed": 1.0}, "range_in_decades": 2.1}, "250 °C": {"prefactor_THz": 87.0, "log10_of_the_rate_per_second": {"r²SCAN": 4.5, "HSE06": 4.3, "DD-PBE0": 4.2, "HISS": 3.2, "HSE06, relaxed": 4.7}, "range_in_decades": 1.5}, "400 °C": {"prefactor_THz": 84.0, "log10_of_the_rate_per_second": {"r²SCAN": 6.6, "HSE06": 6.4, "DD-PBE0": 6.3, "HISS": 5.6, "HSE06, relaxed": 6.7}, "range_in_decades": 1.2}}, "notes": ["Much of the cell rearranges on the way, so its barrier and prefactor may depend strongly on the cell's size."]}], "barriers_of_the_other_hops_that_were_found,_in_r²SCAN_at_the_lower_cutoff_eV": [1.18, 1.45, 1.47, 1.47, 1.89], "notes": ["In r²SCAN, another charge's lowest form lies under the top of every hop that was found, so it may sooner change its charge. Doing so in place may take more."]}, {"charge": "0", "start": {"it_is": "a peroxide ion", "bonds": ["O–O at 1.509 Å"], "its_anions": [{"atom": "O", "its_metals_(and_how_many_O_each_has)": "Zn at 2.02 Å (5 O), In at 2.31 Å (6 O)", "Bader_charge_e": -0.74}, {"atom": "O", "its_metals_(and_how_many_O_each_has)": "In at 2.12 Å (5 O), Zn at 2.15 Å (5 O), Zn at 2.16 Å (5 O)", "Bader_charge_e": -0.7}]}, "other_charges'_lowest_forms,_with_electrons_at_the_conduction_edge": {"−1": {"away_Å": 1.2, "over_this_start,_with_that_move_but_no_barrier_eV": {"r²SCAN": -0.09, "HSE06": 0.05, "DD-PBE0": -0.24, "HISS": -0.27, "HSE06, relaxed": -0.02}}, "−2": {"away_Å": 1.3, "over_this_start,_with_that_move_but_no_barrier_eV": {"r²SCAN": -0.72, "HSE06": -0.97, "DD-PBE0": -1.55, "HISS": -1.85, "HSE06, relaxed": -1.03}}}, "search": "36 relaxations at neighbouring places, 16 NEBs and 19 saddles, some of which may be the same", "hops": [{"hop": "the O–O bond passes to another pair of O", "saddles_on_the_way": 1, "film's_change": {"furthest_move": "O by 2.02 Å", "move_over_0.5_Å": "2 O and 1 In", "bonds_broken": "2 In–O and 2 Zn–O", "bonds_made": "2 In–O"}, "saddle": {"its_unstable_mode_moves_most": "O", "bonds": ["O–O at 1.937 Å", "O–O at 2.038 Å"], "its_anions": [{"atom": "O", "its_metals_(and_how_many_O_each_has)": "In at 2.24 Å (7 O), In at 2.27 Å (7 O), In at 2.29 Å (6 O)", "Bader_charge_e": -0.71}, {"atom": "O", "its_metals_(and_how_many_O_each_has)": "In at 2.27 Å (6 O), In at 2.34 Å (7 O), In at 2.37 Å (6 O), In at 2.63 Å (7 O)", "Bader_charge_e": -1.0}, {"atom": "O", "its_metals_(and_how_many_O_each_has)": "Zn at 1.90 Å (4 O), In at 2.09 Å (5 O), Zn at 2.13 Å (5 O)", "Bader_charge_e": -1.03}], "moving_O's_metals": "In at 2.24 Å (7 O), In at 2.27 Å (7 O), In at 2.29 Å (6 O)", "atoms_within_3.5_Å_of_the_moving_O_xyz": "O 0.00 0.00 0.00; O -0.99 -0.73 -1.50; O 0.95 1.00 1.50; In -2.13 0.69 -0.02; In 1.63 -0.51 -1.49; In -0.61 -2.20 0.18; O 1.49 1.63 -1.35; O -2.20 -1.15 1.14; Zn 1.14 -0.62 2.46; O 1.21 -2.58 -0.81; O -1.12 2.76 -0.18; Zn 2.65 1.53 0.33; O 3.03 -0.51 0.16; O 0.68 -2.54 1.84; In -0.24 2.70 1.75; O -2.02 1.50 2.01; Zn 0.34 3.15 -1.38", "imaginary_wavenumber_cm⁻¹": 278}, "end": {"it_is": "a peroxide ion", "bonds": ["O–O at 1.517 Å"], "its_anions": [{"atom": "O", "its_metals_(and_how_many_O_each_has)": "In at 2.22 Å (6 O), In at 2.39 Å (6 O)", "Bader_charge_e": -0.7}, {"atom": "O", "its_metals_(and_how_many_O_each_has)": "In at 2.25 Å (6 O), In at 2.26 Å (6 O), In at 2.31 Å (6 O)", "Bader_charge_e": -0.75}]}, "end_over_the_start_eV": {"r²SCAN": -0.05, "HSE06": -0.06, "DD-PBE0": -0.06, "HISS": -0.12, "HSE06, relaxed": -0.05}, "barrier_eV": {"r²SCAN": 0.81, "HSE06": 1.22, "DD-PBE0": 1.23, "HISS": 1.53, "HSE06, relaxed": 1.23}, "barrier's_range_across_methods": {"eV": 0.72, "percent_of_their_mean": 60}, "zero-point_change_eV": -0.03, "rates": {"100 °C": {"prefactor_THz": 5.2, "log10_of_the_rate_per_second": {"r²SCAN": 1.8, "HSE06": -3.8, "DD-PBE0": -3.9, "HISS": -7.9, "HSE06, relaxed": -3.9}, "range_in_decades": 9.7}, "250 °C": {"prefactor_THz": 4.6, "log10_of_the_rate_per_second": {"r²SCAN": 4.9, "HSE06": 0.9, "DD-PBE0": 0.8, "HISS": -2.1, "HSE06, relaxed": 0.8}, "range_in_decades": 6.9}, "400 °C": {"prefactor_THz": 4.3, "log10_of_the_rate_per_second": {"r²SCAN": 6.6, "HSE06": 3.5, "DD-PBE0": 3.4, "HISS": 1.2, "HSE06, relaxed": 3.4}, "range_in_decades": 5.4}}}], "barriers_of_the_other_hops_that_were_found,_in_r²SCAN_at_the_lower_cutoff_eV": [0.97, 1.22, 1.39, 1.45, 1.47, 2.29], "notes": ["In r²SCAN, HSE06, DD-PBE0, HISS and relaxed HSE06, another charge's lowest form lies under the top of every hop that was found, so it may sooner change its charge in a film that has free electrons. Doing so in place may take more."]}], "note_on_the_runs": "A run of rough relaxations has up to four, with the time of all and the steps of the longest.", "run_times": ["rough r²SCAN relaxations of a search, in our DFT code, 27 runs (169 atoms): 339 to 1,766 s each on 4 vCPUs (AMD EPYC, Intel Xeon).", "rough r²SCAN bands, with their saddles and descents, in our DFT code, 79 runs (169 atoms): 177 to 3,799 s each on 4 vCPUs (AMD EPYC, AMD EPYC 9755, Intel Xeon).", "r²SCAN saddle search and single point, in our DFT code, 5 runs (169 atoms): 197 to 642 s each on 8 vCPUs (AMD EPYC, AMD EPYC 9755, Intel Xeon).", "single points in HSE06, DD-PBE0, HISS, with the search for lower states, in our DFT code, 4 runs (169 atoms): 697 to 1,556 s each on 16 vCPUs (AMD EPYC, Intel Xeon, Intel Xeon 6975P-C).", "HSE06 saddle search and single point, in our DFT code (169 atoms): 1,108 s on 16 vCPUs (Intel Xeon).", "r²SCAN relaxation and single point, in our DFT code, 5 runs (169 atoms): 168 to 502 s each on 8 vCPUs (AMD EPYC, Intel Xeon).", "HSE06 relaxation and single point, in our DFT code, 3 runs (169 atoms): 615 to 765 s each on 16 vCPUs (AMD EPYC 9755, Intel Xeon 6975P-C).", "the whole cell's rough r²SCAN force constants, by finite differences, in our DFT code, 5 runs (169 atoms): 12,367 to 21,741 s each on 4 vCPUs (AMD EPYC, AMD EPYC 9755, Intel Xeon).", "single points in HSE06, DD-PBE0, HISS, with the search for lower states, in our DFT code, 6 runs (169 atoms): 38 to 44 s each on one H100.", "HSE06 saddle search and single point, in our DFT code, 4 runs (169 atoms): 29 to 41 s each on one H100.", "HSE06 relaxation and single point, in our DFT code, 2 runs (169 atoms): 22 to 42 s each on one H100.", "the whole cell's rough r²SCAN force constants, by finite differences, in our DFT code, 7 runs (169 atoms): 178 to 211 s each on one H100.", "single points in r²SCAN, HSE06, DD-PBE0, HISS, with the search for lower states, in our DFT code, 7 runs (169 atoms): 38 to 60 s each on one H100.", "single point with r²SCAN, then the RPA, in our DFT code, 2 runs (169 atoms): 97 to 100 s each on one H100."]}